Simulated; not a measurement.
{"formula": "Bi6CdO4(PO4)4", "space_group": "P-1", "property": "Bader charges", "method": {"name": "r²SCAN, with Bader's analysis of the density", "program": "our DFT code", "known_error": "In our tests on over 100 crystals, our DFT code's and VASP's mean charges of an element differed by 0.01 e in the median, and by about 0.3 e at most, in perchlorates, where our DFT code's match a calculation with all the electrons."}, "notes": ["Sites are numbered by element in the order of the structure's list, and are given only where an element's atoms differ by 0.05 e or more.", "A Bader charge is not an oxidation state: in a salt it's usually smaller, and in an alloy it also counts how the atoms share the space.", "Our own script averages the atoms' charges, and gives any maximum of the density on a bond between two like atoms of a non-metal or metalloid to those atoms.", "The values leave out spin–orbit coupling.", "The remaining notes are on the crystal's structure and ground state.", "With spin–orbit coupling a gap in r²SCAN is usually too narrow, so it needn't be nearer the real one than the gap without."], "structure": {"cell": {"a": 6.895, "b": 7.55, "c": 9.242, "alpha": 106.67, "beta": 94.27, "gamma": 112.28}, "sites": [["Bi", "2i", 0.1872, 0.6987, 0.6762], ["Bi", "2i", 0.3398, 0.1351, 0.5114], ["Bi", "2i", 0.4313, 0.7863, 0.0814], ["Cd", "1a", 0, 0, 0], ["P", "2i", 0.0553, 0.2655, 0.7649], ["P", "2i", 0.3396, 0.3889, 0.2496], ["O", "2i", 0.0575, 0.8008, 0.4055], ["O", "2i", 0.1009, 0.8312, 0.1397], ["O", "2i", 0.1205, 0.2382, 0.2636], ["O", "2i", 0.1486, 0.5003, 0.8347], ["O", "2i", 0.2335, 0.1883, 0.7602], ["O", "2i", 0.3205, 0.9088, 0.901], ["O", "2i", 0.3494, 0.3187, 0.0778], ["O", "2i", 0.3539, 0.6068, 0.307], ["O", "2i", 0.4471, 0.97, 0.6339], ["O", "2i", 0.4777, 0.62, 0.6495]], "relaxed_in": "r²SCAN", "starting_structure": "a guess, made by putting other elements into another crystal's structure, and relaxing or resizing it with learned potentials"}, "values": {"mean_charges_e": {"Bi": 2.06, "Cd": 1.44, "P": 3.86, "O": -1.46}, "charges_of_unlike_sites_e": {"Bi1": 2.02, "Bi2": 2.04, "Bi3": 2.11, "O1": -1.53, "O2": -1.51, "O3": -1.52, "O4": -1.51, "O5": -1.52, "O6": -1.21, "O7": -1.52, "O8": -1.52, "O9": -1.23, "O10": -1.53}, "mean_basin_volumes_Å3": {"Bi": 18.2, "Cd": 14.3, "P": 2.8, "O": 14.1}}, "ground_state": {"method": "r²SCAN", "program": "our DFT code", "energy_above_hull_meV_per_atom": 0, "magnetic_order": "none"}, "notes_on_the_results": {"notes": ["The remaining notes are on the crystal's structure and ground state.", "Without spin–orbit coupling, a wide gap in r²SCAN of an oxide of Bi is typically within about 10% of the measured edge of absorption."]}, "run_times": {"this_property": ["Our DFT code, r²SCAN single point with Bader charges (31 atoms, 100 k-points): 15 s on 16 vCPUs (AMD EPYC)."]}}